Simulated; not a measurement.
{"series": "Single impacts of Ar at 35 eV on a rearranged form of amorphous Al₂O₃ with F, along the normal", "what_changes": "the aim", "about": "These values are gathered from the members' own records, and the series may have further members that aren't given here. A pair of members is compared in the methods that have both. The methods disagree on it if two put it in opposite orders, each by more than any stated margin, and it's otherwise too close to tell if one is within that margin. Signs are counted likewise. A percentage is null where the mean size is within the margin. Agreement between methods doesn't show that they're right.", "quantities": [{"quantity": "the share of its energy that the projectile takes away, in %", "methods_and_checks": ["Each value is from one trajectory of a neutral atom into a slab at rest, by Born–Oppenheimer dynamics in VASP in the functional that is named. It hasn't been checked against measurements. The periodic cells are small, which can change what leaves and the damage. Such cells were tested against much larger ones with Ar, on a learned potential. Where either cell lost an atom off its top, both lost as many in about 70%. The counts of broken bonds differed by 28% of their mean. Bonds are judged by distance."], "members": [{"member": "a point 0.1 Å from the highest Al atom", "note": "In r²SCAN: The Ar is reflected, and keeps 1.36 eV (3.9% of its energy). Nothing else leaves within 282 fs. Once relaxed, atoms of the slab that have moved by over 1 Å: 2 Al and 2 F (the deepest began 3.1 Å beneath the host's top). The furthest move is 2.26 Å. Bonds between its remaining atoms that are broken: 2 Al–O and 2 Al–F. New ones: 4 Al–O and 2 Al–F (1.66 to 2.18 Å).", "r²SCAN": 3.9}, {"member": "a point 0.1 Å from the highest atom, which is F", "note": "In r²SCAN: The Ar is reflected, and keeps 1.22 eV (3.5% of its energy). Nothing else leaves within 334 fs. Once relaxed, atoms of the slab that have moved by over 1 Å: 1 Al and 1 F (the deepest began level with the host's top). The furthest move is 3.19 Å. Bonds between its remaining atoms that are broken: 2 Al–F. New ones: 2 Al–F and 1 Al–O (1.76 to 1.97 Å).", "r²SCAN": 3.5}, {"member": "a point 0.1 Å from the middle of the widest gap between the top atoms", "note": "In r²SCAN: The Ar is reflected, and keeps 2.15 eV (6.1% of its energy). Nothing else leaves within 282 fs. Once relaxed, atoms of the slab that have moved by over 1 Å: 2 Al and 2 O (the deepest began 4.0 Å beneath the host's top), of which 1 took a like atom's place. The furthest move is 2.59 Å. Bonds between its remaining atoms that are broken: 6 Al–O and 1 Al–F. New ones: 7 Al–O (1.75 to 2.21 Å).", "r²SCAN": 6.1}, {"member": "point 1 of an evenly scattered sequence", "note": "In r²SCAN: The Ar is reflected, and keeps 3.12 eV (8.9% of its energy). Nothing else leaves within 232 fs. Once relaxed, atoms of the slab that have moved by over 1 Å: 1 Al and 1 F (the deepest began 0.5 Å beneath the host's top). The furthest move is 4.17 Å. Bonds between its remaining atoms that are broken: 2 Al–O and 1 Al–F. New ones: 3 Al–O and 1 Al–F (1.69 to 2.09 Å).", "r²SCAN": 8.9}]}, {"quantity": "the projectile's greatest depth beneath the host's highest atom, in Å", "methods_and_checks": ["Each value is from one trajectory of a neutral atom into a slab at rest, by Born–Oppenheimer dynamics in VASP in the functional that is named. It hasn't been checked against measurements."], "members": [{"member": "a point 0.1 Å from the highest Al atom", "r²SCAN": -1.07}, {"member": "a point 0.1 Å from the highest atom, which is F", "r²SCAN": 0.05}, {"member": "a point 0.1 Å from the middle of the widest gap between the top atoms", "r²SCAN": 0.34}, {"member": "point 1 of an evenly scattered sequence", "r²SCAN": 0.87}]}, {"quantity": "the greatest kinetic energy of any of the slab's atoms, in eV", "methods_and_checks": ["Each value is from one trajectory of a neutral atom into a slab at rest, by Born–Oppenheimer dynamics in VASP in the functional that is named. It hasn't been checked against measurements."], "members": [{"member": "a point 0.1 Å from the highest Al atom", "r²SCAN": 16.31}, {"member": "a point 0.1 Å from the highest atom, which is F", "r²SCAN": 22.69}, {"member": "a point 0.1 Å from the middle of the widest gap between the top atoms", "r²SCAN": 13.02}, {"member": "point 1 of an evenly scattered sequence", "r²SCAN": 9.26}]}, {"quantity": "the potential energy at the step with the greatest force on the projectile, in eV", "methods_and_checks": ["Single points in VASP on structures from one r²SCAN trajectory for each member, counted from the slab at rest and the projectile far away. All the methods share those structures, and what an impact leaves is partly chance, so their agreement doesn't make a jump between members a trend. No such energy has been checked against a measurement."], "members": [{"member": "a point 0.1 Å from the highest Al atom", "r²SCAN": 8.89, "r²SCAN+rVV10": 8.79, "PBEsol": 8.4, "RPBE": 9.19}, {"member": "a point 0.1 Å from the highest atom, which is F", "r²SCAN": 13.88, "r²SCAN+rVV10": 13.79, "PBEsol": 13.19, "RPBE": 14.1}, {"member": "a point 0.1 Å from the middle of the widest gap between the top atoms", "r²SCAN": 18.55, "r²SCAN+rVV10": 18.4, "PBEsol": 17.91, "RPBE": 19.3}, {"member": "point 1 of an evenly scattered sequence", "r²SCAN": 10.7, "r²SCAN+rVV10": 10.5, "PBEsol": 10.1, "RPBE": 11.21}], "agreement": {"margin": 0.2, "all methods": {"on_each_member's_sign": {"agree": 4, "disagree": 0}, "on_each_pair's_order": {"agree": 6, "disagree": 0}}, "r²SCAN+rVV10 against r²SCAN": {"on_each_member's_sign": {"agree": 4, "disagree": 0}, "on_each_pair's_order": {"agree": 6, "disagree": 0}, "mean_difference": -0.135, "mean_absolute_difference_as_percent_of_the_mean_size": 1.0, "mean_absolute_difference_in_changes_between_members_as_percent_of_their_mean_size": 1.2}, "PBEsol against r²SCAN": {"on_each_member's_sign": {"agree": 4, "disagree": 0}, "on_each_pair's_order": {"agree": 6, "disagree": 0}, "mean_difference": -0.605, "mean_absolute_difference_as_percent_of_the_mean_size": 4.7, "mean_absolute_difference_in_changes_between_members_as_percent_of_their_mean_size": 2.0}, "RPBE against r²SCAN": {"on_each_member's_sign": {"agree": 4, "disagree": 0}, "on_each_pair's_order": {"agree": 6, "disagree": 0}, "mean_difference": 0.445, "mean_absolute_difference_as_percent_of_the_mean_size": 3.4, "mean_absolute_difference_in_changes_between_members_as_percent_of_their_mean_size": 5.6}}}, {"quantity": "the lasting energy of the relaxed slab and of all that left it, in eV", "methods_and_checks": ["Single points in VASP on structures from one r²SCAN trajectory for each member, counted from the slab at rest and the projectile far away. All the methods share those structures, and what an impact leaves is partly chance, so their agreement doesn't make a jump between members a trend. No such energy has been checked against a measurement. The periodic cells are small, which can change what leaves and the damage. Such cells were tested against much larger ones with Ar, on a learned potential. Where either cell lost an atom off its top, both lost as many in about 70%. The counts of broken bonds differed by 28% of their mean. Bonds are judged by distance."], "members": [{"member": "a point 0.1 Å from the highest Al atom", "r²SCAN": 1.39, "r²SCAN+rVV10": 1.36, "PBEsol": 1.08, "RPBE": 0.97}, {"member": "a point 0.1 Å from the highest atom, which is F", "r²SCAN": 1.62, "r²SCAN+rVV10": 1.58, "PBEsol": 1.45, "RPBE": 1.66}, {"member": "a point 0.1 Å from the middle of the widest gap between the top atoms", "r²SCAN": 4.67, "r²SCAN+rVV10": 4.73, "PBEsol": 4.19, "RPBE": 3.44}, {"member": "point 1 of an evenly scattered sequence", "r²SCAN": 0.66, "r²SCAN+rVV10": 0.63, "PBEsol": 0.56, "RPBE": 0.66}], "agreement": {"margin": 0.3, "all methods": {"on_each_member's_sign": {"agree": 4, "disagree": 0}, "on_each_pair's_order": {"agree": 5, "disagree": 0, "too_close_to_tell": 1}}, "r²SCAN+rVV10 against r²SCAN": {"on_each_member's_sign": {"agree": 4, "disagree": 0}, "on_each_pair's_order": {"agree": 5, "disagree": 0, "too_close_to_tell": 1}, "mean_difference": -0.01, "mean_absolute_difference_as_percent_of_the_mean_size": 1.9, "mean_absolute_difference_in_changes_between_members_as_percent_of_their_mean_size": 2.4}, "PBEsol against r²SCAN": {"on_each_member's_sign": {"agree": 4, "disagree": 0}, "on_each_pair's_order": {"agree": 5, "disagree": 0, "too_close_to_tell": 1}, "mean_difference": -0.265, "mean_absolute_difference_as_percent_of_the_mean_size": 12.7, "mean_absolute_difference_in_changes_between_members_as_percent_of_their_mean_size": 10.4}, "RPBE against r²SCAN": {"on_each_member's_sign": {"agree": 4, "disagree": 0}, "on_each_pair's_order": {"agree": 5, "disagree": 0, "too_close_to_tell": 1}, "mean_difference": -0.403, "mean_absolute_difference_as_percent_of_the_mean_size": 20.3, "mean_absolute_difference_in_changes_between_members_as_percent_of_their_mean_size": 34.5}}}]}